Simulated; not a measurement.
{"formula": "La2Cr2Ge2N", "space_group": "C2/m", "property": "magnetic ground state among collinear orders", "method": {"name": "r²SCAN", "program": "dft", "known_error": "On metals of V to Ni other than oxides and halides in our tests, it told rightly whether a magnet has a net moment or is an antiferromagnet in 82 of 96, made strong magnets' net moments 14% too large on average, and gave moments to 13 of 22 that have no magnetic order. Its competing phases and elements may have used any of our builds. Put on one zero, their energies agreed within 0.13 meV per atom in nine of ten, but about one magnetic run in fifty ended in another state."}, "notes": ["The moments are spins alone, and a site's is that within a sphere whose radius is about 0.4 of its atom's shortest bond.", "Plain r²SCAN's moments in the antiferromagnetic metals that we tested were about right where the measured ones are large, but 1 to 2 μB too high where those are about 2 μB or less. Plain r²SCAN also gives moments, small or large, to many metals that have no magnetic order."], "caution": "Some of these results are doubtful; see the notes after them.", "structure": {"cell": {"a": 11.395, "b": 4.004, "c": 7.425, "beta": 127.16}, "sites": [["La", "4i", 0.4345, 0, 0.7166], ["Cr", "4i", 0.1995, 0, 0.0776], ["Ge", "4i", 0.1427, 0, 0.6795], ["N", "2a", 0, 0, 0]], "relaxed_in": "r²SCAN", "starting_structure": "a guess, made by putting other elements into a known structure and scaling its cell"}, "values": {"magnetic_order": "antiferromagnetic", "kind_of_order_is_decided_in_this_method": true, "net_moment_μB_per_formula_unit": 0.0, "site_moments_μB": {"Cr": [2.5, -2.5], "Ge": [0.05, -0.05]}, "list_of_orders": [{"order": "the ground state's order (spins opposed in all of the Cr–Cr pairs at 2.87 Å, all at 3.96 Å, none at 4.00 Å and all at 5.86 Å)", "energy_meV_per_magnetic_atom": -266}, {"order": "spins opposed in all of the Cr–Cr pairs at 2.87 Å, all at 3.96 Å, none at 4.00 Å and none at 5.86 Å", "energy_meV_per_magnetic_atom": -208}, {"order": "spins opposed in all of the Cr–Cr pairs at 2.87 Å, none at 3.96 Å, none at 4.00 Å and none at 5.86 Å", "energy_meV_per_magnetic_atom": -146}, {"order": "spins opposed in half of the Cr–Cr pairs at 2.87 Å, all at 3.96 Å, all at 4.00 Å and all at 5.86 Å", "energy_meV_per_magnetic_atom": -105}, {"order": "parallel spins", "energy_meV_per_magnetic_atom": 0}]}, "ground_state": {"method": "r²SCAN", "program": "dft", "energy_above_hull_meV_per_atom": 6}, "notes_on_the_results": {"notes": ["By their coarse meshes of k-points, the list's energies can be several meV off.", "Spins are opposed in all of the Cr–Cr pairs at 2.87 Å and in all at 3.96 Å. The spins form alternating (1 0 −1) layers, 1.9 Å apart. The pairs that N bridges at over 140° are Cr–N–Cr at 3.96 Å (180°), all opposed.", "This is the lowest state found from 20 collinear starts. The list's distances and energies, per Cr, are from rougher runs with fewer k-points, on one structure close to the final one. With the two compared states relaxed and with the full k-points, this state lies 131 meV per Cr below parallel spins. The list leaves out further states, from −39 up."]}}